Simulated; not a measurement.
{"formula": "CuPd4Se8", "space_group": "F-43m", "property": "orbital make-up of the electronic states", "method": {"name": "r²SCAN, with Löwdin's projections of the states", "program": "our DFT code", "known_error": "In our tests on 61 crystals, our DFT code and VASP agreed within 0.05 eV on a centre and 1 point on a share nine times in ten, but another choice of orbitals often changes a share by 10 to 60% of itself, and typically moves a centre by 0.1 eV, or by 0.3 for an early metal's d and 0.7 for a metal's p."}, "notes": ["Our DFT code projects the states on free atoms' orbitals, made orthogonal by Löwdin's method, and our own script averages over energy, so counts and shares are approximate.", "A shell's centre is the mean energy of the middle 80% of its filled states, over all its element's atoms, and its marks are the means around their 10% and 90% points. Its count includes its share of the bonds, so a formally empty shell has one too.", "Energies are from the Fermi level, and states are counted down to −12 eV, or −17 for Se 4p. A shell may have gaps between its marks, so its centre is a mean and needn't be a level. Weight in a distant band can pull a mark far out, and the centre too.", "Densities of states are of both spins, and are converged to about 5%, except beside narrow peaks and in dips. Those at the Fermi level are averaged over about 0.1 eV, so beside a steep edge they take in its tail.", "The rest of the states lies in shells that aren't named, such as most elements' outer s, or in no orbital, as between the atoms. Most metals' empty p shells aren't projected on, so their neighbours' counts and shares take in part of that weight.", "These states are calculated without spin–orbit coupling, which would split Se 4p."], "values": {"filled_shells": {"Cu 3d": {"electrons_per_atom": 9.7, "centre_eV": -2.7, "lower_mark_eV": -4.1, "upper_mark_eV": -1.5}, "Pd 4d": {"electrons_per_atom": 8.7, "centre_eV": -4.22, "lower_mark_eV": -5.7, "upper_mark_eV": -2.4}, "Se 4p": {"electrons_per_atom": 4.4, "centre_eV": -3.58, "lower_mark_eV": -5.9, "upper_mark_eV": -1.1}}, "states_at_the_fermi_level_per_eV_per_atom": 0.39, "mean_states_per_eV_per_atom_in_ranges_from_the_fermi_level": {"−1.5 to 0 eV": 0.4, "−0.3 to 0 eV": 0.23, "0 to 0.3 eV": 0.6, "0 to 1.5 eV": 0.77}, "shares_at_the_fermi_level_percent": {"Se 4p": 60, "Pd 4d": 30, "Cu 3d": 2, "the rest": 8}, "states_at_the_fermi_level_per_eV_per_atom_of_its_element": {"Cu 3d": 0.09, "Pd 4d": 0.38, "Se 4p": 0.38}}, "structure": {"cell": {"a": 10.414}, "sites": [["Cu", "4a", 0, 0, 0], ["Pd", "16e", 0.3774, 0.3774, 0.3774], ["Se", "16e", 0.1332, 0.1332, 0.1332], ["Se", "16e", 0.6171, 0.6171, 0.6171]], "relaxed_in": "r²SCAN", "starting_structure": "a guess, made by putting other elements into a known structure and scaling its cell"}, "ground_state": {"method": "r²SCAN", "program": "our DFT code", "energy_above_hull_meV_per_atom": 18, "magnetic_order": "none"}, "notes_on_the_results": {"notes": ["Within 1.5 eV of the Fermi level the density of states, per eV and atom and averaged over about 0.1 eV, is highest (1.04) at +0.85 eV. It stays above half of that from +0.08 to +1.48 eV. Within 1.5 eV of the Fermi level it is lowest (0.14) at −0.25 eV."]}, "run_times": {"this_property": ["Our DFT code, r²SCAN single point with density of states (13 atoms, 6×6×6 k-mesh, 11×11×11 k-mesh for the density of states): 28 s on 16 vCPUs (AMD EPYC)."]}}